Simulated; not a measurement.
{"formula": "Mn6GaAl", "space_group": "P4/mmm", "property": "magnetic ground state among collinear orders", "method": {"name": "r²SCAN", "program": "dft", "known_error": "On metals of V to Ni other than oxides and halides in our tests, it told rightly whether a magnet has a net moment or is an antiferromagnet in 82 of 96, made strong magnets' net moments 14% too large on average, and gave moments to 13 of 22 that have no magnetic order. Its competing phases and elements may have used one too. Put on one zero, their energies agreed within 0.13 meV per atom in nine of ten, but about one magnetic run in fifty ended in another state."}, "notes": ["The moments are spins alone, and a site's is that within a sphere whose radius is about 0.4 of its atom's shortest bond.", "A label such as Mn1 counts that element's sites, in the structure's order.", "r²SCAN can give a metal moments that are too large, or that the real one lacks, and can choose the wrong order.", "r²SCAN's large moments on Mn made several metals' volumes over 5% too large in our tests."], "caution": "Some of these results are doubtful; see the notes after them.", "values": {"magnetic_order": "antiferromagnetic", "kind_of_order_is_decided_in_this_method": true, "net_moment_μB_per_formula_unit": 0.0, "site_moments_μB": {"Mn1": [3.78, -3.78], "Mn2": [3.27, -3.27], "Mn3": [3.69, -3.69, 3.29, -3.29], "Ga": [0.1, -0.1], "Al": [0.06, -0.06]}, "list_of_orders": [{"order": "the ground state's order (spins opposed in half of the Mn2–Mn3 pairs at 2.67 Å, all of the Mn1–Mn3 pairs at 2.68 Å and none of the Mn3–Mn3 pairs at 2.83 Å)", "energy_meV_per_magnetic_atom": -102}, {"order": "spins opposed in all of the Mn2–Mn3 pairs at 2.67 Å, all of the Mn1–Mn3 pairs at 2.68 Å and none of the Mn3–Mn3 pairs at 2.83 Å", "energy_meV_per_magnetic_atom": -89}, {"order": "spins opposed in half of the Mn2–Mn3 pairs at 2.67 Å, half of the Mn1–Mn3 pairs at 2.68 Å and all of the Mn3–Mn3 pairs at 2.83 Å", "energy_meV_per_magnetic_atom": -61}, {"order": "parallel spins", "energy_meV_per_magnetic_atom": 0}]}, "structure": {"cell": {"a": 4, "c": 7.09}, "sites": [["Mn", "1a", 0, 0, 0], ["Mn", "1b", 0, 0, 0.5], ["Mn", "4i", 0, 0.5, 0.251], ["Ga", "1c", 0.5, 0.5, 0], ["Al", "1d", 0.5, 0.5, 0.5]], "relaxed_in": "r²SCAN", "starting_structure": "a guess, made by putting other elements into another crystal's structure, and relaxing or resizing it with learned potentials"}, "ground_state": {"method": "r²SCAN", "program": "dft", "energy_above_hull_meV_per_atom": 40}, "notes_on_the_results": {"notes": ["By their coarse meshes of k-points, the list's energies can be several meV off.", "Learned potentials relaxed some other structures of this formula and put them higher, and DFT didn't calculate them, so one may still be lower.", "Spins are opposed in half of the Mn2–Mn3 pairs at 2.67 Å and in all of the Mn1–Mn3 pairs at 2.68 Å.", "This is the lowest state found from 35 collinear starts. The list's distances and energies, per Mn, are from rougher runs with fewer k-points, on one structure close to the final one. With the two compared states relaxed and with the full k-points, this state lies 75 meV per Mn below parallel spins. The list leaves out further states, from −58 up.", "In its magnetic order, a distortion shifts atoms by up to 0.09 Å, which is averaged out in the structure that is given."]}}